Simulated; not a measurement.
{"title": "Diffusion of Ru through ε-TaN, as an interstitial", "series": ["Guests in ε-TaN, between the sites", "Ru in conducting nitrides, between the sites"], "method": "Plane-wave PAW DFT in our DFT code, in a neutral periodic cell of the ideal crystal, of fixed size, at 0 K, with no zero-point energy or spin–orbit coupling. The learned potential PET-OMat-S 1.0 proposed starting structures, and gives none of the values. r²SCAN relaxed them with quicker settings: a 2×2×2 k-mesh, a smearing of 0.2 eV, coarser grids, larger cores for a host's late metals, and plane waves that fade out around 390 eV. r²SCAN's energies are single points at those structures, on a 5×4×4 mesh (interpolated from a coarser one) with that cutoff at 510 eV and a search for lower electronic and magnetic states, and are extrapolated from a smearing of 0.1 eV to none. PBEsol, RPBE and optB86b-vdW gave single points on the coarse mesh, with spin only where r²SCAN has moments and with those structures stretched to each one's own lattice, and take r²SCAN's correction for the mesh. HSE06 did likewise at r²SCAN's lattice, for r²SCAN's lowest form and highest saddle alone, though a hybrid on so coarse a mesh is unreliable in a conductor. Tantalum has 13 valence electrons.", "search": "The potential found 17 forms and tried 96 paths between them. r²SCAN then made 26 relaxations, screened the saddles that could matter by single points, and made 23 climbing-image elastic bands, from bent starts. No saddle's vibrations were calculated. The search lets the guest push out a host atom that stays near, but adds no other defect to the ideal crystal. This is diffusion through the perfect lattice, while in a real film grain boundaries are often much faster.", "definitions": "The migration barrier is the highest saddle of the lowest path found on which the guest can travel without end, over the defect's lowest form. The highest saddle over the guest's own element is the solution energy plus the barrier. The guest comes from hexagonal close-packed Ru. A relaxation volume is by how much the defect would swell the crystal at a fixed shape (which the bulk modulus also assumes), and directions are on the conventional cell's three axes.", "known_errors": "Interstitials' barriers in compounds haven't been checked against measurements. In tests, a final mesh 1.6 times as dense moved 9 barriers by 0.01 eV on average (0.4% of their size, and 0.03 eV at most), and 21 vacancies' formation energies by 0.03 eV on average (1.4% of their size, and 0.13 eV at most). Cells of twice the size moved 14 barriers by 0.09 eV on average (3.0% of their size, and 0.39 eV at most), and 12 vacancies' formation energies by 0.07 eV on average (2.3% of their size, and 0.29 eV at most). VASP in our DFT code's place moved 7 barriers by 0.01 eV on average (0.3% of their size, and 0.02 eV at most), and 4 vacancies' formation energies by 0.01 eV on average (0.3% of their size, and 0.02 eV at most). The search can miss a lower path or form. Of 53 routes that a test searched again, twice as hard and with other potentials, 4 ended with a saddle or a resting form over 0.1 eV lower, and 2 with one that much higher, by up to 23% of the barrier. ", "host": {"name": "ε-TaN", "structure": "the hexagonal ε phase", "space_group": "P-62m (189)", "r²SCAN lattice constants, Å": [5.201, 5.201, 2.909], "r²SCAN bulk modulus, GPa": 324, "supercell": "270 sites, at least 14.55 Å from their images", "formation energy, eV per atom": {"r²SCAN": -1.35, "PBEsol": -1.34, "RPBE": -0.98, "optB86b-vdW": -1.34}, "r²SCAN mean Bader charges, e": {"Ta": 1.72, "N": -1.72}, "r²SCAN chemical potentials, in eV from the pure elements'": {"Ta-rich": {"Ta": 0.0, "N": -2.7}, "N-rich": {"Ta": -2.7, "N": 0.0}}}, "values": {"migration barrier, eV": {"r²SCAN": 2.49, "PBEsol": 2.07, "RPBE": 2.34, "optB86b-vdW": 2.2, "HSE06": 2.68}, "solution energy, eV": {"r²SCAN": 7.82, "PBEsol": 7.9, "RPBE": 7.35, "optB86b-vdW": 7.65}, "highest saddle over the guest's own element, eV": {"r²SCAN": 10.32, "PBEsol": 9.98, "RPBE": 9.7, "optB86b-vdW": 9.85}, "directions": "That barrier is for travel along [0 0 1] or any equivalent.", "migration barrier in all three dimensions, eV": {"r²SCAN": 2.92, "PBEsol": 2.68, "RPBE": 2.73, "optB86b-vdW": 2.71}, "agreement": "r²SCAN, PBEsol, RPBE and optB86b-vdW put the migration barrier from 2.07 to 2.49 eV, a spread of 17% of r²SCAN's value."}, "rates": {"about": "Each is log₁₀ of a rate in s⁻¹, as ν exp(−E/kT) with that functional's energy. ν is 5.2 THz, the frequency in a sine-shaped well of the limiting hop's r²SCAN height, length and mass. That leaves out the entropy and the number of equivalent hops, which can add two or more decades, and an error of 0.1 eV is 0.75 decades at 400 °C.", "one interstitial's passages over the highest saddle": {"100 °C": {"r²SCAN": -21.0, "PBEsol": -15.3, "RPBE": -18.9, "optB86b-vdW": -17.1}, "400 °C": {"r²SCAN": -6.0, "PBEsol": -2.8, "RPBE": -4.8, "optB86b-vdW": -3.8}, "800 °C": {"r²SCAN": 1.0, "PBEsol": 3.0, "RPBE": 1.7, "optB86b-vdW": 2.4}}}, "the lowest form, in r²SCAN": {"form": "The guest lies off the sites, 0.95 Å from the nearest. Empty or shared site: N (0.9 Å from the guest). An atom of N (3.2 Å from the guest) lies off the sites, 1.99 Å from an atom of Ta.", "guest's nearest atoms' distances, Å": {"Ta": [2.21, 2.33, 2.33, 2.64], "N": [2.24]}, "guest's Bader charge, e": -1.19, "guest's Bader volume, Å³": 17.8, "guest's moment, μB": 0.0, "relaxation volume, Å³": 21.4, "atoms around the guest (x y z from it, Å)": "Ta 0.96 -1.67 1.08; N -0.29 0.50 -2.16; Ta 0.92 2.02 -0.73; Ta -2.21 0.20 -0.73; Ta 0.75 -1.30 -2.17; Ta 0.82 1.68 2.20; Ta -1.87 0.12 2.20; N 2.42 1.49 0.78; N -2.51 -1.35 0.78; N -1.15 1.99 2.16; N 2.92 -1.33 0.82; N -0.32 -3.21 0.82; N 0.28 3.33 0.72; N -3.02 1.42 0.72; Ta 3.35 0.21 -0.66; Ta -1.87 -2.80 -0.66"}, "the highest saddle, in r²SCAN": {"on a hop in which": "the guest moves 1.44 Å", "guest's nearest atoms' distances, Å": {"N": [1.94, 2.15, 2.22], "Ta": [2.15, 2.5]}, "guest's Bader charge, e": -0.35, "guest's Bader volume, Å³": 15.0, "guest's moment, μB": 0.0, "relaxation volume, Å³": 19.1, "atoms around the guest (x y z from it, Å)": "N -1.55 1.10 -0.40; N 1.83 -1.05 -0.41; Ta -0.15 -1.95 -0.91; N 1.24 1.79 -0.42; Ta -0.41 2.22 1.07; Ta 2.34 0.51 1.04; Ta -0.36 -1.01 2.46; Ta -0.38 2.08 -1.88; N -1.39 0.80 2.51; Ta 2.27 0.48 -1.88; N 1.69 -1.03 2.47; Ta -2.96 0.51 1.04; N 1.23 1.75 2.49"}, "path": {"about": "Energies here are r²SCAN's with the quicker settings, over form A, which is the lowest with the final ones. These hops can be repeated without end, and each round advances the guest by 2.91 Å along [0 0 1] on average.", "forms": {"A": {"energy, eV": 0.0, "form": "The guest lies off the sites, 0.95 Å from the nearest. Empty or shared site: N (0.9 Å from the guest). An atom of N (3.2 Å from the guest) lies off the sites, 1.99 Å from an atom of Ta."}, "B": {"energy, eV": 1.24, "form": "The guest lies off the sites, 1.45 Å from the nearest. Empty or shared site: Ta (1.4 Å from the guest). An atom of Ta (2.1 Å from the guest) lies off the sites, 2.01 Å from an atom of N."}, "C": {"energy, eV": 1.21, "form": "The guest lies off the sites, 1.62 Å from the nearest."}, "D": {"energy, eV": 2.09, "form": "The guest lies off the sites, 1.25 Å from the nearest. Empty or shared site: Ta (1.2 Å from the guest). An atom of Ta (2.1 Å from the guest) lies off the sites, 1.93 Å from an atom of N."}}, "hops": [{"from": "A", "to": "B", "in which": "an atom of N moves 1.85 Å", "top, eV": 2.24}, {"from": "B", "to": "C", "in which": "an atom of N moves 0.47 Å, an atom of Ta moves 0.46 Å and the guest moves 0.4 Å", "top, eV": 1.36}, {"from": "C", "to": "B", "in which": "an atom of N moves 0.47 Å, an atom of Ta moves 0.46 Å and the guest moves 0.4 Å", "top, eV": 1.36}, {"from": "B", "to": "D", "in which": "the guest moves 1.44 Å", "top, eV": 2.4}, {"from": "D", "to": "D", "in which": "an atom of Ta moves 0.49 Å", "top, eV": 2.15}, {"from": "D", "to": "B", "in which": "the guest moves 1.44 Å", "top, eV": 2.4}, {"from": "B", "to": "A", "in which": "an atom of N moves 1.85 Å", "top, eV": 2.24}]}, "run_times": ["r²SCAN relaxation of the perfect supercell, in our DFT code (270 atoms): 568 s on 16 vCPUs (AMD EPYC).", "r²SCAN single points at the full cutoff, on the fine mesh with a search for lower electronic states, and on the coarse mesh, in our DFT code (270 atoms): 63 s on one H200.", "single points in PBEsol, RPBE, optB86b-vdW, in our DFT code (270 atoms): 1,193 s on 8 vCPUs (AMD EPYC).", "relaxations of a reference crystal or molecule in each functional, in our DFT code, 8 runs (1 to 6 atoms): 5 to 84 s each on 8 vCPUs (AMD EPYC, Intel Xeon).", "a search for forms and paths with the learned potential PET-OMat-S 1.0, which only proposes structures (271 atoms): 4,293 s on 8 vCPUs (AMD EPYC).", "a stretch of the search for the lowest path, which is many r²SCAN relaxations and elastic bands, in our DFT code, 21 runs (271 atoms): 2,756 to 17,907 s each on 16 vCPUs (AMD EPYC, AMD EPYC 9755, Intel Xeon).", "a stretch of the search for the lowest path, which is many r²SCAN relaxations and elastic bands, in our DFT code (271 atoms): 273 s on one H100.", "r²SCAN single points at the full cutoff, on the fine mesh with a search for lower electronic states, and on the coarse mesh, in our DFT code, 5 runs (271 atoms): 86 to 156 s each on one H100.", "single points in PBEsol, RPBE, optB86b-vdW, in our DFT code (271 atoms): 120 s on one H100.", "single points in HSE06, in our DFT code (271 atoms): 231 s on one H100."]}